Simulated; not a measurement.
{"formula": "La4SiSb2", "space_group": "I-42d", "property": "magnetic ground state among collinear orders", "method": {"name": "r²SCAN+rVV10", "program": "dft", "known_error": "On metals with no moment on V to Ni or in an f shell in our tests, it told rightly whether a magnet has a net moment or is an antiferromagnet in 4 of 7, gave moments to 7 of 18 that have no magnetic order, and made weak magnets' moments several times too large. Its competing phases and elements may have used any of our builds. Put on one zero, their energies agreed within 0.13 meV per atom in nine of ten, but about one magnetic run in fifty ended in another state."}, "notes": ["The moments are spins alone, and a site's is that within a sphere whose radius is about 0.4 of its atom's shortest bond.", "The values with spin–orbit coupling rest on a further run, with no atom moved and the spins started along c. All the others leave it out.", "The polarisation is averaged over about 0.1 eV."], "caution": "Some of these results are doubtful; see the notes after them.", "structure": {"cell": {"a": 9.505, "c": 9.678}, "sites": [["La", "16e", 0.069, 0.1913, 0.2966], ["Si", "4a", 0, 0, 0], ["Sb", "8d", 0.3842, 0.25, 0.125]], "relaxed_in": "r²SCAN+rVV10", "starting_structure": "a guess, made by putting other elements into another crystal's structure, and relaxing or resizing it with learned potentials"}, "values": {"magnetic_order": "ferromagnetic", "kind_of_order_is_decided_in_this_method": false, "net_moment_μB_per_formula_unit": 1.13, "magnetisation_T": 0.06, "site_moments_μB": {"La": 0.1}, "spin_polarisation_at_fermi_level_percent": 3, "with_spin_orbit": {"net_spin_moment_μB_per_formula_unit": 1.24}, "without_it_on_the_same_k_points": {"net_spin_moment_μB_per_formula_unit": 1.24}, "list_of_orders": [{"order": "parallel spins", "energy_meV_per_magnetic_atom": 0}, {"order": "no moments", "energy_meV_per_magnetic_atom": 1.2}]}, "ground_state": {"method": "r²SCAN+rVV10", "program": "dft", "energy_above_hull_meV_per_atom": 7}, "notes_on_the_results": {"notes": ["By their coarse meshes of k-points, the list's energies can be several meV off.", "The magnetic order is undecided, since the lowest states are too close to rank with confidence. One of them has no moments, and the values are for another. DFT often gives a metal weak moments that the real one lacks, so this one's may not be real.", "This is the lowest state found from seven collinear starts. The list's distances and energies, per La, are from rougher runs with fewer k-points, on the structure relaxed from parallel spins. With the full k-points, and relaxed only where that promised a gain, the best other state lies 1.3 meV per La higher."]}}